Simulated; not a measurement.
{"series": "Thermal ALD from MoBr4 and Si3H8", "what_changes": "the film or its face", "about": "These values are gathered from the members' own records, and the series may have further members that aren't given here. A pair of members is compared in the methods that have both. The methods disagree on it if two put it in opposite orders, each by more than any stated margin, and it's otherwise too close to tell if one is within that margin. Signs are counted likewise. A percentage is null where the mean size is within the margin. Agreement between methods doesn't show that they're right.", "quantities": [{"quantity": "the lowest temperature at which the film grows, limited or not, in K", "methods_and_checks": ["Our own mean-field simulations of thermal ALD on one face of the film, every 25 °C from 50 to 650 °C, with rate constants from plane-wave DFT: rev-vdW-DF2's structures and vibrations, and each functional's single points. The model has only the film's own surface and buries free carbon only where a quantity says so, so it can miss the decomposition that ends a real window. It assumes that by-products never return, so that an uphill cycle can run, that a dose of Si or B limits itself, and that just one layer of a compound film can react in a cycle, and mixes freely. It also assumes that H and a co-reactant's own species don't crowd the precursor's, though in DFT's layers they do. Many windows rest on that, so a note gives rev-vdW-DF2's value with shared crowding where it differs. Each cycle has its own list of steps, whose choice can change a carbon-bearing precursor's growth hundreds of times, and decide whether there is any. A full layer can jam, since a step's products need their whole size in it, which can give a false lack of growth. Growth can be very sensitive to those sizes: making one residue 7% smaller cut one cycle's a hundredfold, and giving fragments that differ only in H their own sizes, in place of one, moved some onsets by over 200 K, in several functionals alike. Growth counts as the film's where it's near its composition, the precursor doesn't go on depositing with its residues, and no one foreign solid stays favoured, with over one atom a nm² of its foreign elements on the face, through all the doses (in unlimited growth, the precursor's) of the last cycle, or of most of the last ones where they swing. One usually is after some dose, so a real film may be impure. Growth doesn't count as self-limited where a longer dose of the precursor, or of a co-reactant with Al or Zn, was found to raise the deposit steeply, to several layers. All four functionals put every checked deposition from a halide, a carbonyl or RuO4 too far uphill, by about half of its enthalpy's mean size, so a lack of growth, or etching, may be false even where they agree. This model missed our pass mark against published processes (70% of each outcome right, and temperatures within 50 K, better than guessing their median and 75% in order). So did an earlier version, whose cases guided its changes. It ran at its own doses, on flat faces, and is fitted to no case, but wasn't built blind to any. Growth counted, self-limited or not, at any temperature that the paper tried, unless one foreign solid stayed favoured. The figures are rev-vdW-DF2's. Its new cases are too few for a pass. Of 6 processes that grew the metal, it grew it in 3, but all of those are just old cases with one more dose. In 6 that grew an oxide or a nitride, it grew no metal, but nothing else either. For 7 precursors, its temperatures of decomposition were a mean 219 K from the published ones (42% of the absolute temperature; +162 K with its sign), or 120 K (23%; +40 K) if their carbon can become graphite, against 85 K for guessing their median. Many of the published ones are only upper bounds, and one is disputed. On the old cases, which are no test of the changes, it grew the metal in 19 of the 24 that did (RPBE in 4, and rev-vdW-DF2 in 2 if every adsorbate crowds every other), and wrongly in 3 of the 11 that didn't. It was off by 78 K (16%; +58 K) in 18 lowest reported temperatures of growth, against 47 K for guessing, and by 267 K (50%; +255 K) in 8 of decomposition, or 126 K (24%; +37 K) with graphite, against 86 K. Temperatures outside 50 to 650 °C count as those ends, and without graphite 9 of the 15 precursors didn't decompose below 650 °C. Most of the processes that grew the metal burn the ligands of Ru, Rh or Ir, and none confirms the model's growth from a chloride, or of a silicide or an aluminide. The model also missed our pass mark on published processes for Co, Cu, Ni, Pt, W and four nitrides, with no silicide or aluminide among them. They were listed beforehand, but the model was then changed after runs on closely related cycles, and a few weren't calculated. In rev-vdW-DF2 it grew the metal in 13 of 15 that did (7 if every adsorbate crowds every other, and 4 in RPBE), though two of those were only a Cu precursor's own decomposition. The count stayed at 13 until more of nitrogen's steps were added, which made it 14, but that came after these results had been seen, so the gain is no test. It grew the metal in just 2 of 12 more that had been set aside as poorer tests. It grew a conducting nitride in 2 of 10 that did, and only from 450 °C. Of 28 that gave an oxide, another nitride or nothing, it wrongly grew the conductor in 11 (4 with that crowding), and nothing in 14. With O₂ or O₃ as the only co-reactant, all 12 processes of Co, Cu, Ni and W really gave oxides, but it gave the metal in 7. It was off by a mean 122 K (23% of the absolute temperature; +89 K with its sign) in 11 lowest reported temperatures of growth, most of all on the nitrides, against 79 K for guessing their median. In 11 temperatures of decomposition, many only bounds and none on Cu or Ni, it was off by 264 K (51%; +264 K), or 135 K (26%; +84 K) with graphite, against 66 K. Those figures count as 650 °C the 2 that didn't grow below that, and the 7 that didn't decompose (1 with graphite)."], "members": [{"member": "Mo₃Si(110)", "note": "None up to 923 K in rev-vdW-DF2, r²SCAN+rVV10, optB88-vdW and RPBE. Any metal from the precursor by itself grows at this compound face's rates, though it would soon cover the face, so such growth may be false. MoBr3 leaves as fast as its vapour pressure in the model allows at 400 °C in r²SCAN+rVV10. That rate is an upper bound, and the pressure can be several powers of ten off, so any etching, onset or end of growth there is unsure."}, {"member": "Mo₅Si₃(110)", "note": "None up to 923 K in rev-vdW-DF2, r²SCAN+rVV10, optB88-vdW and RPBE. Any metal from the precursor by itself grows at this compound face's rates, though it would soon cover the face, so such growth may be false. MoBr3 leaves as fast as its vapour pressure in the model allows at 350 to 450 °C in rev-vdW-DF2; 400 to 500 °C in r²SCAN+rVV10; 375 to 475 °C in optB88-vdW. That rate is an upper bound, and the pressure can be several powers of ten off, so any etching, onset or end of growth there is unsure."}, {"member": "hexagonal MoSi₂(10-11)", "note": "None up to 923 K in RPBE. With shared crowding, 598 K. How much of it would form wasn't calculated. At 300 °C rev-vdW-DF2 favours solid MoBr2 after MoBr4, by 0.12 eV an atom. The model keeps such atoms on top, for another dose to remove, so a real film may be less pure, or that solid. Any metal from the precursor by itself grows at this compound face's rates, though it would soon cover the face, so such growth may be false. MoBr3 leaves as fast as its vapour pressure in the model allows at 400 °C in r²SCAN+rVV10. That rate is an upper bound, and the pressure can be several powers of ten off, so any etching, onset or end of growth there is unsure. At 75 °C in optB88-vdW, where no growth is given, Mo starts to deposit within 200 more cycles, though perhaps not as the pure film. A functional was run so long at one temperature at most, so growth may start late at others too. Such swings need the model's uniform layer, and may not be real. Up to 400 °C the film is etched as MoBr3 in only some functionals (375 to 400 °C in RPBE), so that may be their error. At 375 °C that gas's vapour pressure is about 1e-4 Pa in rev-vdW-DF2, 1e-6 Pa in r²SCAN+rVV10, 1e-5 Pa in optB88-vdW and 1e7 Pa in RPBE. Near or below the simulated amounts of Br*, DFT's layers rebuild the face or react, so their saturation is unsure, and a real face may go on reacting.", "r²SCAN+rVV10": 548.0}, {"member": "tetragonal MoSi₂(110)", "note": "With shared crowding, 648 K. Any metal from the precursor by itself grows at this compound face's rates, though it would soon cover the face, so such growth may be false. MoBr3 leaves as fast as its vapour pressure in the model allows at 350 to 400 °C in rev-vdW-DF2; 400 to 500 °C in r²SCAN+rVV10; 375 to 425 °C in optB88-vdW. That rate is an upper bound, and the pressure can be several powers of ten off, so any etching, onset or end of growth there is unsure. In rev-vdW-DF2 at 350 to 400 °C a dose converts or removes nearly all of the main solid in the one layer within reach, so with a deeper reach it might go on.", "rev-vdW-DF2": 598.0, "r²SCAN+rVV10": 648.0, "optB88-vdW": 523.0}, {"member": "tetragonal MoSi₂(112)", "note": "None up to 923 K in RPBE. With shared crowding, 848 K. At 325 °C rev-vdW-DF2 favours solid MoBr2 after MoBr4, by 0.10 eV an atom. The model keeps such atoms on top, for another dose to remove, so a real film may be less pure, or that solid. Any metal from the precursor by itself grows at this compound face's rates, though it would soon cover the face, so such growth may be false. MoBr3 leaves as fast as its vapour pressure in the model allows at 400 °C in r²SCAN+rVV10. That rate is an upper bound, and the pressure can be several powers of ten off, so any etching, onset or end of growth there is unsure. Up to 400 °C the film is etched as MoBr3 in only some functionals (400 °C in RPBE), so that may be their error. At 400 °C that gas's vapour pressure is about 1e-4 Pa in rev-vdW-DF2, 1e-5 Pa in r²SCAN+rVV10, 1e-4 Pa in optB88-vdW and 1e8 Pa in RPBE. Near or below the simulated amounts of Si*, DFT's layers rebuild the face or react, so their saturation is unsure, and a real face may go on reacting.", "rev-vdW-DF2": 498.0, "r²SCAN+rVV10": 598.0, "optB88-vdW": 523.0}]}, {"quantity": "the lowest temperature at which the precursor by itself goes on depositing its metal, or a carbide, nitride, oxide or phosphide of it, in K", "methods_and_checks": ["Our own mean-field simulations of thermal ALD on one face of the film, every 25 °C from 50 to 650 °C, with rate constants from plane-wave DFT: rev-vdW-DF2's structures and vibrations, and each functional's single points. The model has only the film's own surface and buries free carbon only where a quantity says so, so it can miss the decomposition that ends a real window. It assumes that by-products never return, so that an uphill cycle can run, that a dose of Si or B limits itself, and that just one layer of a compound film can react in a cycle, and mixes freely. It also assumes that H and a co-reactant's own species don't crowd the precursor's, though in DFT's layers they do. Many windows rest on that, so a note gives rev-vdW-DF2's value with shared crowding where it differs. Each cycle has its own list of steps, whose choice can change a carbon-bearing precursor's growth hundreds of times, and decide whether there is any. A full layer can jam, since a step's products need their whole size in it, which can give a false lack of growth. Growth can be very sensitive to those sizes: making one residue 7% smaller cut one cycle's a hundredfold, and giving fragments that differ only in H their own sizes, in place of one, moved some onsets by over 200 K, in several functionals alike. Growth counts as the film's where it's near its composition, the precursor doesn't go on depositing with its residues, and no one foreign solid stays favoured, with over one atom a nm² of its foreign elements on the face, through all the doses (in unlimited growth, the precursor's) of the last cycle, or of most of the last ones where they swing. One usually is after some dose, so a real film may be impure. Growth doesn't count as self-limited where a longer dose of the precursor, or of a co-reactant with Al or Zn, was found to raise the deposit steeply, to several layers. All four functionals put every checked deposition from a halide, a carbonyl or RuO4 too far uphill, by about half of its enthalpy's mean size, so a lack of growth, or etching, may be false even where they agree. This model missed our pass mark against published processes (70% of each outcome right, and temperatures within 50 K, better than guessing their median and 75% in order). So did an earlier version, whose cases guided its changes. It ran at its own doses, on flat faces, and is fitted to no case, but wasn't built blind to any. Growth counted, self-limited or not, at any temperature that the paper tried, unless one foreign solid stayed favoured. The figures are rev-vdW-DF2's. Its new cases are too few for a pass. Of 6 processes that grew the metal, it grew it in 3, but all of those are just old cases with one more dose. In 6 that grew an oxide or a nitride, it grew no metal, but nothing else either. For 7 precursors, its temperatures of decomposition were a mean 219 K from the published ones (42% of the absolute temperature; +162 K with its sign), or 120 K (23%; +40 K) if their carbon can become graphite, against 85 K for guessing their median. Many of the published ones are only upper bounds, and one is disputed. On the old cases, which are no test of the changes, it grew the metal in 19 of the 24 that did (RPBE in 4, and rev-vdW-DF2 in 2 if every adsorbate crowds every other), and wrongly in 3 of the 11 that didn't. It was off by 78 K (16%; +58 K) in 18 lowest reported temperatures of growth, against 47 K for guessing, and by 267 K (50%; +255 K) in 8 of decomposition, or 126 K (24%; +37 K) with graphite, against 86 K. Temperatures outside 50 to 650 °C count as those ends, and without graphite 9 of the 15 precursors didn't decompose below 650 °C. Most of the processes that grew the metal burn the ligands of Ru, Rh or Ir, and none confirms the model's growth from a chloride, or of a silicide or an aluminide. The model also missed our pass mark on published processes for Co, Cu, Ni, Pt, W and four nitrides, with no silicide or aluminide among them. They were listed beforehand, but the model was then changed after runs on closely related cycles, and a few weren't calculated. In rev-vdW-DF2 it grew the metal in 13 of 15 that did (7 if every adsorbate crowds every other, and 4 in RPBE), though two of those were only a Cu precursor's own decomposition. The count stayed at 13 until more of nitrogen's steps were added, which made it 14, but that came after these results had been seen, so the gain is no test. It grew the metal in just 2 of 12 more that had been set aside as poorer tests. It grew a conducting nitride in 2 of 10 that did, and only from 450 °C. Of 28 that gave an oxide, another nitride or nothing, it wrongly grew the conductor in 11 (4 with that crowding), and nothing in 14. With O₂ or O₃ as the only co-reactant, all 12 processes of Co, Cu, Ni and W really gave oxides, but it gave the metal in 7. It was off by a mean 122 K (23% of the absolute temperature; +89 K with its sign) in 11 lowest reported temperatures of growth, most of all on the nitrides, against 79 K for guessing their median. In 11 temperatures of decomposition, many only bounds and none on Cu or Ni, it was off by 264 K (51%; +264 K), or 135 K (26%; +84 K) with graphite, against 66 K. Those figures count as 650 °C the 2 that didn't grow below that, and the 7 that didn't decompose (1 with graphite)."], "members": [{"member": "Mo₃Si(110)", "note": "None up to 923 K in r²SCAN+rVV10 and RPBE. Any metal from the precursor by itself grows at this compound face's rates, though it would soon cover the face, so such growth may be false. MoBr3 leaves as fast as its vapour pressure in the model allows at 400 °C in r²SCAN+rVV10. That rate is an upper bound, and the pressure can be several powers of ten off, so any etching, onset or end of growth there is unsure.", "rev-vdW-DF2": 648.0, "optB88-vdW": 698.0}, {"member": "Mo₅Si₃(110)", "note": "None up to 923 K in RPBE. Any metal from the precursor by itself grows at this compound face's rates, though it would soon cover the face, so such growth may be false. MoBr3 leaves as fast as its vapour pressure in the model allows at 400 °C in r²SCAN+rVV10. That rate is an upper bound, and the pressure can be several powers of ten off, so any etching, onset or end of growth there is unsure.", "rev-vdW-DF2": 823.0, "r²SCAN+rVV10": 873.0, "optB88-vdW": 798.0}, {"member": "hexagonal MoSi₂(10-11)", "note": "None up to 923 K in r²SCAN+rVV10 and RPBE. Any metal from the precursor by itself grows at this compound face's rates, though it would soon cover the face, so such growth may be false. MoBr3 leaves as fast as its vapour pressure in the model allows at 400 °C in r²SCAN+rVV10. That rate is an upper bound, and the pressure can be several powers of ten off, so any etching, onset or end of growth there is unsure. Near or below the simulated amounts of Br*, DFT's layers rebuild the face or react, so their saturation is unsure, and a real face may go on reacting.", "rev-vdW-DF2": 648.0, "optB88-vdW": 698.0}, {"member": "tetragonal MoSi₂(110)", "note": "None up to 923 K in r²SCAN+rVV10. Any metal from the precursor by itself grows at this compound face's rates, though it would soon cover the face, so such growth may be false. MoBr3 leaves as fast as its vapour pressure in the model allows at 400 °C in r²SCAN+rVV10. That rate is an upper bound, and the pressure can be several powers of ten off, so any etching, onset or end of growth there is unsure.", "rev-vdW-DF2": 798.0, "optB88-vdW": 798.0, "RPBE": 648.0}, {"member": "tetragonal MoSi₂(112)", "note": "None up to 923 K in r²SCAN+rVV10. Any metal from the precursor by itself grows at this compound face's rates, though it would soon cover the face, so such growth may be false. MoBr3 leaves as fast as its vapour pressure in the model allows at 400 °C in r²SCAN+rVV10. That rate is an upper bound, and the pressure can be several powers of ten off, so any etching, onset or end of growth there is unsure.", "rev-vdW-DF2": 798.0, "optB88-vdW": 848.0, "RPBE": 923.0}], "agreement": {"margin": 25.0, "all methods but RPBE": {"on_each_member's_sign": {"agree": 5, "disagree": 0}, "on_each_pair's_order": {"agree": 6, "disagree": 0, "too_close_to_tell": 4}}, "all methods": {"on_each_member's_sign": {"agree": 5, "disagree": 0}, "on_each_pair's_order": {"agree": 6, "disagree": 0, "too_close_to_tell": 4}}, "optB88-vdW against rev-vdW-DF2": {"on_each_member's_sign": {"agree": 5, "disagree": 0}, "on_each_pair's_order": {"agree": 6, "disagree": 0, "too_close_to_tell": 4}, "mean_difference": 25.0, "mean_absolute_difference_as_percent_of_the_mean_size": 4.7, "mean_absolute_difference_in_changes_between_members_as_percent_of_their_mean_size": 40.0}, "RPBE against rev-vdW-DF2": {"on_each_member's_sign": {"agree": 2, "disagree": 0}, "on_each_pair's_order": {"agree": 0, "disagree": 0, "too_close_to_tell": 1}, "mean_difference": -12.5, "mean_absolute_difference_as_percent_of_the_mean_size": 17.2, "mean_absolute_difference_in_changes_between_members_as_percent_of_their_mean_size": null}}}, {"quantity": "the width of the film's window of self-limited growth up to 400 °C, in K (25 for each temperature in it)", "methods_and_checks": ["Our own mean-field simulations of thermal ALD on one face of the film, every 25 °C from 50 to 650 °C, with rate constants from plane-wave DFT: rev-vdW-DF2's structures and vibrations, and each functional's single points. The model has only the film's own surface and buries free carbon only where a quantity says so, so it can miss the decomposition that ends a real window. It assumes that by-products never return, so that an uphill cycle can run, that a dose of Si or B limits itself, and that just one layer of a compound film can react in a cycle, and mixes freely. It also assumes that H and a co-reactant's own species don't crowd the precursor's, though in DFT's layers they do. Many windows rest on that, so a note gives rev-vdW-DF2's value with shared crowding where it differs. Each cycle has its own list of steps, whose choice can change a carbon-bearing precursor's growth hundreds of times, and decide whether there is any. A full layer can jam, since a step's products need their whole size in it, which can give a false lack of growth. Growth can be very sensitive to those sizes: making one residue 7% smaller cut one cycle's a hundredfold, and giving fragments that differ only in H their own sizes, in place of one, moved some onsets by over 200 K, in several functionals alike. Growth counts as the film's where it's near its composition, the precursor doesn't go on depositing with its residues, and no one foreign solid stays favoured, with over one atom a nm² of its foreign elements on the face, through all the doses (in unlimited growth, the precursor's) of the last cycle, or of most of the last ones where they swing. One usually is after some dose, so a real film may be impure. Growth doesn't count as self-limited where a longer dose of the precursor, or of a co-reactant with Al or Zn, was found to raise the deposit steeply, to several layers. All four functionals put every checked deposition from a halide, a carbonyl or RuO4 too far uphill, by about half of its enthalpy's mean size, so a lack of growth, or etching, may be false even where they agree. This model missed our pass mark against published processes (70% of each outcome right, and temperatures within 50 K, better than guessing their median and 75% in order). So did an earlier version, whose cases guided its changes. It ran at its own doses, on flat faces, and is fitted to no case, but wasn't built blind to any. Growth counted, self-limited or not, at any temperature that the paper tried, unless one foreign solid stayed favoured. The figures are rev-vdW-DF2's. Its new cases are too few for a pass. Of 6 processes that grew the metal, it grew it in 3, but all of those are just old cases with one more dose. In 6 that grew an oxide or a nitride, it grew no metal, but nothing else either. For 7 precursors, its temperatures of decomposition were a mean 219 K from the published ones (42% of the absolute temperature; +162 K with its sign), or 120 K (23%; +40 K) if their carbon can become graphite, against 85 K for guessing their median. Many of the published ones are only upper bounds, and one is disputed. On the old cases, which are no test of the changes, it grew the metal in 19 of the 24 that did (RPBE in 4, and rev-vdW-DF2 in 2 if every adsorbate crowds every other), and wrongly in 3 of the 11 that didn't. It was off by 78 K (16%; +58 K) in 18 lowest reported temperatures of growth, against 47 K for guessing, and by 267 K (50%; +255 K) in 8 of decomposition, or 126 K (24%; +37 K) with graphite, against 86 K. Temperatures outside 50 to 650 °C count as those ends, and without graphite 9 of the 15 precursors didn't decompose below 650 °C. Most of the processes that grew the metal burn the ligands of Ru, Rh or Ir, and none confirms the model's growth from a chloride, or of a silicide or an aluminide. The model also missed our pass mark on published processes for Co, Cu, Ni, Pt, W and four nitrides, with no silicide or aluminide among them. They were listed beforehand, but the model was then changed after runs on closely related cycles, and a few weren't calculated. In rev-vdW-DF2 it grew the metal in 13 of 15 that did (7 if every adsorbate crowds every other, and 4 in RPBE), though two of those were only a Cu precursor's own decomposition. The count stayed at 13 until more of nitrogen's steps were added, which made it 14, but that came after these results had been seen, so the gain is no test. It grew the metal in just 2 of 12 more that had been set aside as poorer tests. It grew a conducting nitride in 2 of 10 that did, and only from 450 °C. Of 28 that gave an oxide, another nitride or nothing, it wrongly grew the conductor in 11 (4 with that crowding), and nothing in 14. With O₂ or O₃ as the only co-reactant, all 12 processes of Co, Cu, Ni and W really gave oxides, but it gave the metal in 7. It was off by a mean 122 K (23% of the absolute temperature; +89 K with its sign) in 11 lowest reported temperatures of growth, most of all on the nitrides, against 79 K for guessing their median. In 11 temperatures of decomposition, many only bounds and none on Cu or Ni, it was off by 264 K (51%; +264 K), or 135 K (26%; +84 K) with graphite, against 66 K. Those figures count as 650 °C the 2 that didn't grow below that, and the 7 that didn't decompose (1 with graphite)."], "members": [{"member": "Mo₃Si(110)", "note": "Any metal from the precursor by itself grows at this compound face's rates, though it would soon cover the face, so such growth may be false. MoBr3 leaves as fast as its vapour pressure in the model allows at 400 °C in r²SCAN+rVV10. That rate is an upper bound, and the pressure can be several powers of ten off, so any etching, onset or end of growth there is unsure.", "rev-vdW-DF2": 0.0, "r²SCAN+rVV10": 0.0, "optB88-vdW": 0.0, "RPBE": 0.0}, {"member": "Mo₅Si₃(110)", "note": "Any metal from the precursor by itself grows at this compound face's rates, though it would soon cover the face, so such growth may be false. MoBr3 leaves as fast as its vapour pressure in the model allows at 350 to 450 °C in rev-vdW-DF2; 400 to 500 °C in r²SCAN+rVV10; 375 to 475 °C in optB88-vdW. That rate is an upper bound, and the pressure can be several powers of ten off, so any etching, onset or end of growth there is unsure.", "rev-vdW-DF2": 0.0, "r²SCAN+rVV10": 0.0, "optB88-vdW": 0.0, "RPBE": 0.0}, {"member": "hexagonal MoSi₂(10-11)", "note": "At 300 °C rev-vdW-DF2 favours solid MoBr2 after MoBr4, by 0.12 eV an atom. The model keeps such atoms on top, for another dose to remove, so a real film may be less pure, or that solid. Any metal from the precursor by itself grows at this compound face's rates, though it would soon cover the face, so such growth may be false. MoBr3 leaves as fast as its vapour pressure in the model allows at 400 °C in r²SCAN+rVV10. That rate is an upper bound, and the pressure can be several powers of ten off, so any etching, onset or end of growth there is unsure. At 75 °C in optB88-vdW, where no growth is given, Mo starts to deposit within 200 more cycles, though perhaps not as the pure film. A functional was run so long at one temperature at most, so growth may start late at others too. Such swings need the model's uniform layer, and may not be real. Up to 400 °C the film is etched as MoBr3 in only some functionals (375 to 400 °C in RPBE), so that may be their error. At 375 °C that gas's vapour pressure is about 1e-4 Pa in rev-vdW-DF2, 1e-6 Pa in r²SCAN+rVV10, 1e-5 Pa in optB88-vdW and 1e7 Pa in RPBE. Near or below the simulated amounts of Br*, DFT's layers rebuild the face or react, so their saturation is unsure, and a real face may go on reacting.", "r²SCAN+rVV10": 150.0, "RPBE": 0.0}, {"member": "tetragonal MoSi₂(110)", "note": "With shared crowding, 50 K. Any metal from the precursor by itself grows at this compound face's rates, though it would soon cover the face, so such growth may be false. MoBr3 leaves as fast as its vapour pressure in the model allows at 350 to 400 °C in rev-vdW-DF2; 400 to 500 °C in r²SCAN+rVV10; 375 to 425 °C in optB88-vdW. That rate is an upper bound, and the pressure can be several powers of ten off, so any etching, onset or end of growth there is unsure. In rev-vdW-DF2 at 350 to 400 °C a dose converts or removes nearly all of the main solid in the one layer within reach, so with a deeper reach it might go on."}, {"member": "tetragonal MoSi₂(112)", "note": "With shared crowding, 0 K. At 325 °C rev-vdW-DF2 favours solid MoBr2 after MoBr4, by 0.10 eV an atom. The model keeps such atoms on top, for another dose to remove, so a real film may be less pure, or that solid. Any metal from the precursor by itself grows at this compound face's rates, though it would soon cover the face, so such growth may be false. MoBr3 leaves as fast as its vapour pressure in the model allows at 400 °C in r²SCAN+rVV10. That rate is an upper bound, and the pressure can be several powers of ten off, so any etching, onset or end of growth there is unsure. Up to 400 °C the film is etched as MoBr3 in only some functionals (400 °C in RPBE), so that may be their error. At 400 °C that gas's vapour pressure is about 1e-4 Pa in rev-vdW-DF2, 1e-5 Pa in r²SCAN+rVV10, 1e-4 Pa in optB88-vdW and 1e8 Pa in RPBE. Near or below the simulated amounts of Si*, DFT's layers rebuild the face or react, so their saturation is unsure, and a real face may go on reacting.", "rev-vdW-DF2": 200.0, "RPBE": 0.0}]}]}